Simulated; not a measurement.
{"formula": "Sr5In2Ge", "space_group": "I4/mcm", "property": "Bader charges", "method": {"name": "r²SCAN, with Bader's analysis of the density", "program": "our DFT code", "known_error": "In our tests on over 100 crystals, our DFT code's and VASP's mean charges of an element differed by 0.01 e in the median, and by about 0.3 e at most, in perchlorates, where our DFT code's match a calculation with all the electrons."}, "notes": ["A Bader charge is not an oxidation state: in a salt it's usually smaller, and in an alloy it also counts how the atoms share the space.", "Our own script averages the atoms' charges, and gives any maximum of the density on a bond between two like atoms of a non-metal or metalloid to those atoms.", "Electrons between the atoms, as in an electride, count as an atom's unless the density has a maximum there."], "caution": "The crystal's structure or ground state is in some doubt; see the notes after the results.", "structure": {"cell": {"a": 8.497, "c": 16.46}, "sites": [["Sr", "4c", 0, 0, 0], ["Sr", "16l", 0.1785, 0.6785, 0.1491], ["In", "8h", 0.3838, 0.8838, 0], ["Ge", "4a", 0, 0, 0.25]], "relaxed_in": "r²SCAN", "starting_structure": "a guess, made by putting other elements into a known structure and scaling its cell"}, "values": {"mean_charges_e": {"Sr": 1.21, "In": -1.72, "Ge": -2.6}, "mean_basin_volumes_Å3": {"Sr": 25.9, "In": 50.7, "Ge": 65.7}, "electrons_outside_the_atoms_per_formula_unit": 0.02}, "ground_state": {"method": "r²SCAN", "program": "our DFT code", "energy_above_hull_meV_per_atom": 84, "magnetic_order": "ferromagnetic", "kind_of_order_is_decided_in_this_method": false}, "notes_on_the_results": {"notes": ["The density has maxima away from the nuclei, whose 0.02 electrons per formula unit belong to no atom.", "The remaining notes are on the crystal's structure and ground state.", "The magnetic order is undecided, since the lowest states are too close to rank with confidence. DFT often gives a metal weak moments that the real one lacks, so this one's may not be real."]}, "run_times": {"this_property": ["Our DFT code, r²SCAN single point with Bader charges (16 atoms, 147 k-points, spin-polarised): 55 s on 16 vCPUs (AMD EPYC)."]}}